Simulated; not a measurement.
{"reaction": "PtCl2(CO)2 + SiH2Cl2 → PtHCl(CO)2 + SiHCl3", "what": "Exchange of ligands in the gas: Cl on Pt changes places with H on the Si of SiH2Cl2.", "about": "One reaction of two uncharged molecules in the gas. The first is a precursor for atomic layer or chemical vapour deposition, a fragment of one or the product of its earlier exchanges, and the other a co-reactant, etchant, by-product or radical that it may meet. Such reactions run where doses overlap, and are only analogues of those on a surface. The reaction was listed by rule, so the same pair may react faster in another way, and its molecules may never have been made. Each is taken as a monomer, though some, such as BH3 and many of Al's, dimerise. Formulas show which atoms are joined, and no multiple bonds.", "method": {"program": "PySCF 2.15.1, in Gaussian basis sets with density fitting. Elements beyond Kr have scalar-relativistic core potentials, and lighter ones no relativity.", "search": "The learned potential OrbMol-v2 searched each molecule's shapes, conformers and spins. It sought the path from random guesses with the bonds half made, and by drawing the free molecules together, and followed each saddle down on both sides. Isomers of one complex are taken to interconvert freely.", "structures": "The lowest few forms of each molecule and the lowest path's saddles were relaxed in ωB97X-D3(BJ), in def2-TZVP with def2-SVP on C and H. So were that path's intermediates, and the reactants' complex and the deepest one where the potential binds them by over 34 kJ/mol, in one whole spin. That functional also gave the harmonic vibrations (by finite differences), the dipoles, the Mayer bond orders and the Hirshfeld charges, whose free atoms are spherical, spin-restricted Hartree–Fock ones.", "energies": "Single points on those structures in def2-TZVPD, with no counterpoise correction. ωB97M-V is the main method, and each molecule has the spin that is lowest in it. Open shells are unrestricted, and so is a singlet saddle, pair's complex or molecule with a partly filled d shell, where ωB97X-D3(BJ) finds that lower. Those states were tested for stability only in that functional, from which the others start. The d⁰ molecules of Cr, Ru and Os were tested too, unless a doubt says otherwise, but are taken as open shells only where all four functionals prefer that by 8 kJ/mol or more, since exact exchange favours it. Other singlet molecules are restricted and untested. r²SCAN has no exact exchange, and usually puts barriers too low. Spin–orbit coupling is left out, but for the levels of free O, OH and halogen atoms, which are from separate first-order PBE0 runs in our DFT code.", "CCSD(T)": "On restricted Hartree–Fock orbitals with a frozen core, in def2-TZVPP, plus MP2's change on going to def2-QZVPP. It isn't extrapolated to a complete basis. Transition metals' outer s and p shells, and the d shells of Ga to Br and In to I, are correlated in these valence bases with no counterpoise correction, which overbinds their saddles and complexes (by up to 26 kJ/mol, or 39%, in a few tests in MP2).", "thermal_terms": "Ideal gases at 1 bar, of rigid rotors with unscaled harmonic vibrations, each in one conformer. The entropy of modes under about 100 cm⁻¹ is damped by Grimme's formula. All the methods share these terms.", "rates": "Transition-state theory from the free reactants over each saddle, with Eckart's tunnelling. That is in series with their meeting, as hard spheres 5 Å across, and with the products' parting, by detailed balance with such a meeting (or for a single product, with its falling apart at kT/h). They're forward rates, in the limit of high pressure, with any complex in a steady state. An error of 10 kJ/mol changes one eightfold at 300 °C. The shared entropies' error can be tenfold too, and isn't in the spread."}, "known_errors": ["Against measurements on small molecules, ωB97M-V missed three of our five marks. Its reaction enthalpies are off by 7 kJ/mol on average (8%) in 27 cases with no transition metal, which passed, and by 20 (24%) in 14 with one, which missed. Its 16 rates of abstraction are off threefold on average, which passed. Its 12 other rates are off twentyfold, and their changes between like cases by 106%, which missed. The worst are its only two of transition metals: Ti(NMe2)4 with NH3 is ten million times too slow, for no known reason, and Fe(CO)4 with H2, which changes spin, 20,000 times too fast. Its 20 activation energies are off by 7 kJ/mol (42%), which missed. In that order CCSD(T), which lacks that Ti case, is off by 6%, 16%, elevenfold, eightfold and 21%. Four more cases have no calculated rate. Nearly all the rates are of silanes and germanes, and none is of Mo, W, Ru, Rh or Ir, nor of an exchange between centres, a silylation, an addition to an oxo or a transfer of O.", "In 47 random cases with a rate, most of them small, a separate search from other random starts gave one over ten times higher in 1 (2%), by 300,000 times, and over ten times lower in 2.", "DFT refines only the potential's lowest saddle for a stage, unless that fails. "], "molecules": {"PtCl2(CO)2": {"spin": "singlet", "reacting_bonds": ["Pt–Cl 2.28 Å, order 0.81"], "charges_e": ["Pt +0.33"], "dipole_D": 5.68, "symmetry_number": 2}, "SiH2Cl2": {"spin": "singlet", "reacting_bonds": ["Si–H 1.47 Å, order 0.94"], "charges_e": ["Si +0.35"], "dipole_D": 1.23, "symmetry_number": 2}, "PtHCl(CO)2": {"spin": "singlet", "reacting_bonds": ["Pt–H 1.58 Å, order 0.85"], "charges_e": ["Pt +0.22"], "dipole_D": 4.23, "symmetry_number": 1}, "SiHCl3": {"spin": "singlet", "reacting_bonds": ["Si–Cl 2.03 Å, order 1.22"], "charges_e": ["Si +0.35"], "dipole_D": 0.83, "symmetry_number": 3}}, "reaction_enthalpy_at_298_K_kJ_mol": {"ωB97M-V": -76.6, "PW6B95-D3(BJ)": -68.6, "PBE0-D3(BJ)": -69.2, "r²SCAN-D4": -66.0, "CCSD(T)": -70.9, "range": "10.6 kJ/mol, 15% of their mean size", "signs": "agree"}, "of_which_zero_point_kJ_mol": 0.4, "reaction_entropy_at_298_K_J_mol_K": 8.9, "ωB97M-V_reaction_free_energy_at_1_bar_kJ_mol": {"100 °C": -80.1, "200 °C": -81.1, "300 °C": -82.2, "400 °C": -83.3}, "paths": [{"whole_spin": "singlet", "tries": 216, "path": "The lowest found. A lower one may exist.", "stages": [{"saddle_between": "the reactants' complex and the products' complex, by descents in DFT", "imaginary_mode_cm-1": "146i", "enthalpy_over_the_free_reactants_at_298_K_kJ_mol": {"ωB97M-V": 103.5, "PW6B95-D3(BJ)": 99.5, "PBE0-D3(BJ)": 93.5, "r²SCAN-D4": 97.1, "CCSD(T)": 104.9, "range": "11.4 kJ/mol, 11% of their mean size", "signs": "agree"}, "of_which_zero_point_kJ_mol": 2.1, "entropy_at_298_K_J_mol_K": -173.7, "parting": ["Pt–Cl 2.58 Å, order 0.36", "Si–H 1.59 Å, order 0.59"], "forming": ["Pt–H 1.76 Å, order 0.32", "Si–Cl 2.50 Å, order 0.50"], "other_bonds_between_the_two": ["Pt–Si 2.87 Å, order 0.14"], "charge_on_the_first_reactants_atoms_e": 0.14, "structure_Å": "Pt 0.00 0.00 0.00; C -1.72 -0.74 -0.25; O -2.74 -1.21 -0.38; C 0.18 0.74 -1.76; O 0.31 1.21 -2.78; Cl 0.95 2.27 0.76; Cl -0.13 -0.86 2.12; Cl 3.63 -1.38 1.24; Si 2.65 0.45 1.02; H 2.48 0.82 2.42; H 1.73 -0.31 -0.04; Cl 3.94 1.50 -0.16"}]}], "rates": {"°C": [100, 200, 300, 400], "log10_rate_constant_cm3_per_molecule_and_s": {"ωB97M-V": [-30.1, -27.0, -24.9, -23.4], "PW6B95-D3(BJ)": [-29.5, -26.5, -24.5, -23.1], "PBE0-D3(BJ)": [-28.7, -25.9, -24.0, -22.7], "r²SCAN-D4": [-29.2, -26.3, -24.3, -22.9], "CCSD(T)": [-30.3, -27.1, -25.0, -23.5], "range": [1.6, 1.2, 1.0, 0.8]}, "ωB97M-V_log10_chance_per_collision": [-20.5, -17.4, -15.4, -14.0], "ωB97M-V_limited_at_300_°C_by": "a saddle", "ωB97M-V_tunnelling_factor_at_the_highest_saddle": [1.0, 1.0, 1.0, 1.0]}, "run_times": ["search over shapes, conformers and spins, with the learned potential OrbMol-v2, 4 runs (5 to 7 atoms): 13 to 25 s each on 4 vCPUs (AMD EPYC, Intel Xeon).", "ωB97X-D3(BJ) relaxations and vibrations, and single points in four functionals, in PySCF, 2 runs (7 atoms): 1,586 to 2,332 s each on 16 vCPUs (AMD EPYC).", "ωB97X-D3(BJ) relaxations and vibrations, and single points in four functionals, in PySCF (5 atoms): 66 s on 4 vCPUs (AMD EPYC).", "ωB97X-D3(BJ) relaxations and vibrations, and single points in four functionals, in PySCF (5 atoms): 83 s on 8 vCPUs (Intel Xeon).", "search for a reaction's path, with the learned potential OrbMol-v2, 2 runs (12 atoms): 233 to 477 s each on 16 vCPUs (AMD EPYC, Intel Xeon).", "ωB97X-D3(BJ) saddle search and vibrations, and single points in four functionals, in PySCF (12 atoms): 3,536 s on 16 vCPUs (Intel Xeon).", "CCSD(T) in a triple-zeta basis, and MP2 in that and a quadruple-zeta one, in PySCF (12 atoms): 4,227 s on 32 vCPUs (Intel Xeon).", "CCSD(T) in a triple-zeta basis, and MP2 in that and a quadruple-zeta one, in PySCF (7 atoms): 822 s on 16 vCPUs (AMD EPYC).", "CCSD(T) in a triple-zeta basis, and MP2 in that and a quadruple-zeta one, in PySCF, 2 runs (5 atoms): 63 to 143 s each on 4 vCPUs (AMD EPYC).", "CCSD(T) in a triple-zeta basis, and MP2 in that and a quadruple-zeta one, in PySCF (7 atoms): 434 s on 8 vCPUs (AMD EPYC)."]}